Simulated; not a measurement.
{"series": "Adsorption of the compounds SiX4 on fluorinated rutile TiO₂(110), with 5.2 terminal F and 5.2 bridging F per nm², beyond DFT", "what_changes": "the ligands", "about": "These values are gathered from the members' own records, and the series may have further members that aren't given here. A pair of members is compared in the methods that have both. The methods disagree on it if two put it in opposite orders, each by more than any stated margin, and it's otherwise too close to tell if one is within that margin. Signs are counted likewise. A percentage is null where the mean size is within the margin. Agreement between methods doesn't show that they're right.", "quantities": [{"quantity": "adsorption energy, in eV", "methods_and_checks": ["Plane-wave PAW DFT, with one adsorbate in a periodic slab's cell. A learned potential proposed the poses, r²SCAN+rVV10 relaxed the best, and the other functionals took its lowest structure, which they relaxed again on metals and left as it was elsewhere, so another form may be lower in them. Each value is for the lowest structure found in which the adsorbate stays whole, counted from the clean slab and the free adsorbate, and is negative for binding. A member that reacted in every start, or in effect in its lowest structure, is missing. Reactions weren't searched for and no barrier was calculated, so a member with no remark on a lower product may be only metastable too. Members can also differ in their cell, as each one's coverage shows, and unlike surfaces in their slab's thickness and in how fully they're ended. The methods beyond DFT are single points on r²SCAN+rVV10's structures. The RPA takes the whole slab and PBEsol's orbitals, and rSE adds renormalised single excitations. A CCSD(T)-corrected value is RPA+rSE's on the slab, or failing that r²SCAN+rVV10's, plus CCSD(T)'s difference from it on a capped cluster."], "members": [{"member": "SiH4", "note": "0.9 per nm²; no bond to the surface; counted from a metastable form of the clean slab; the search also met a lower product of a reaction, at -2.32 eV in r²SCAN+rVV10; that product may have a partly filled band, so its energy may depend more than usual on the coverage; in r²SCAN+rVV10 its class is unchecked against measurements; its own record has a doubt; in RPA+rSE its class is unchecked against measurements", "RPA+rSE": -0.19, "RPA": -0.14, "r²SCAN+rVV10": -0.18, "rev-vdW-DF2": -0.15, "RPBE-D3": -0.19, "HSE06-D3": -0.26, "ωB97M-V": -0.2}, {"member": "SiCl4", "note": "0.9 per nm²; no bond to the surface; counted from a metastable form of the clean slab; in r²SCAN+rVV10 its class is unchecked against measurements; in RPA+rSE its class is unchecked against measurements", "RPA+rSE": -0.39, "RPA": -0.3, "r²SCAN+rVV10": -0.38, "rev-vdW-DF2": -0.3, "RPBE-D3": -0.36, "HSE06-D3": -0.53, "ωB97M-V": -0.4}], "agreement": {"margin": 0.05, "all methods": {"on_each_member's_sign": {"agree": 2, "disagree": 0}, "on_each_pair's_order": {"agree": 1, "disagree": 0}}, "RPA against RPA+rSE": {"on_each_member's_sign": {"agree": 2, "disagree": 0}, "on_each_pair's_order": {"agree": 1, "disagree": 0}, "mean_difference": 0.07, "mean_absolute_difference_as_percent_of_the_mean_size": 24.1, "mean_absolute_difference_in_changes_between_members_as_percent_of_their_mean_size": 20.0}, "r²SCAN+rVV10 against RPA+rSE": {"on_each_member's_sign": {"agree": 2, "disagree": 0}, "on_each_pair's_order": {"agree": 1, "disagree": 0}, "mean_difference": 0.01, "mean_absolute_difference_as_percent_of_the_mean_size": 3.4, "mean_absolute_difference_in_changes_between_members_as_percent_of_their_mean_size": 0.0}, "rev-vdW-DF2 against RPA+rSE": {"on_each_member's_sign": {"agree": 2, "disagree": 0}, "on_each_pair's_order": {"agree": 1, "disagree": 0}, "mean_difference": 0.065, "mean_absolute_difference_as_percent_of_the_mean_size": 22.4, "mean_absolute_difference_in_changes_between_members_as_percent_of_their_mean_size": 25.0}, "RPBE-D3 against RPA+rSE": {"on_each_member's_sign": {"agree": 2, "disagree": 0}, "on_each_pair's_order": {"agree": 1, "disagree": 0}, "mean_difference": 0.015, "mean_absolute_difference_as_percent_of_the_mean_size": 5.2, "mean_absolute_difference_in_changes_between_members_as_percent_of_their_mean_size": 15.0}, "HSE06-D3 against RPA+rSE": {"on_each_member's_sign": {"agree": 2, "disagree": 0}, "on_each_pair's_order": {"agree": 1, "disagree": 0}, "mean_difference": -0.105, "mean_absolute_difference_as_percent_of_the_mean_size": 36.2, "mean_absolute_difference_in_changes_between_members_as_percent_of_their_mean_size": 35.0}, "ωB97M-V against RPA+rSE": {"on_each_member's_sign": {"agree": 2, "disagree": 0}, "on_each_pair's_order": {"agree": 1, "disagree": 0}, "mean_difference": -0.01, "mean_absolute_difference_as_percent_of_the_mean_size": 3.4, "mean_absolute_difference_in_changes_between_members_as_percent_of_their_mean_size": 0.0}}}]}